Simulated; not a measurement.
{"film": "amorphous In–Ga–Zn oxide (In:Ga:Zn = 1:2:1)", "defect": "an added N₂ molecule", "series": "N₂ molecules in amorphous In–Ga–Zn oxide (In:Ga:Zn = 1:2:1), from site to site", "method": "Plane-wave PAW DFT in our DFT code, at the one k-point (¼, ¼, ¼) and at the film's own fixed lattice. r²SCAN found the structures, with the middle of a smooth cutoff at 330 eV in the searches and then at 540 eV. HSE06, DD-PBE0 and HISS are single points at those structures, at 510 eV. DD-PBE0 has 1/ε∞ = 0.287 of exact exchange, by the film's calculated ε∞, and HISS is a double range-separated hybrid. An even number of electrons was relaxed without spin, and then tested for a lower magnetic state in r²SCAN, but not in the hybrids. \"HSE06, relaxed\" is no single point, but has each structure converged again in HSE06. At each charge DFT relaxed starting structures about the site. Where a first round of those gave a form of the wanted sort, with an even number of electrons, a learned potential proposed more. The lowest form of that sort was taken, which needn't be the lowest in the cell. Where hops were searched, it then settled, step by step, into any lower minimum that it reaches with its charge kept, either over less than 0.2 eV or, if that minimum is no hop away, by a way no higher than its lowest hop. The film wasn't annealed about it. Only whole, neutral N₂ was searched. The first starts lay within about 3.5 Å of the chosen O, and were followed wherever they relaxed to. No dispersion correction was added, which would lower a molecule's energy in the film. Its turning and rattling are treated as harmonic vibrations, which is crude in a wide void. A formation energy counts from the free molecule at rest. The edges are from a 2×2×2 mesh through Γ. Electrons that spread over more than a quarter of the atoms are the band's, and give no value. Atoms' charges and spins, lengths and harmonic wavenumbers are r²SCAN's, the last with all but the defect's own atoms held. A free energy adds the ideal gases, those atoms' modes and an O₂'s spin states, less the chosen O's three modes for each O of the film that those atoms include or replace, and no other change in the film's vibrations or edges. To see whether the glass itself had relaxed, each of r²SCAN's forms was undone and relaxed, which can miss a gain. A form one hop away wasn't, and may include one. It's the end of a hop that was recorded, and others may end lower. In, Ga and Zn count as bonded to O, F or N within 2.65, 2.35 and 2.5 Å, and to Cl within 0.35 more. Two anions are bonded within 2.1 Å, or 2.3 with Cl. A metal's count of O leaves out an added O₂. Its bond to O is broken or made if it passes that length by 0.15 Å on both sides. Coordinates are in Å from the middle of the defect's anions, or from the O that has most of a lone hole, as are a form's distances to the chosen site and to other forms. The film's change leaves out any atom that is added or taken out, with its bonds.", "film's_making": "The film is modelled by 8 cubic, periodic and stoichiometric cells of 171 atoms, with no surface and no hydrogen of their own. A learned potential cooled each from a melt, at 10 K/ps from 1,900 to 700 K, at no pressure. r²SCAN relaxed the cells to zero pressure, though a cube keeps a shear stress of about 1 GPa, and aged them: it put a vacancy (neutral, and +2) or a proton at each O, or a hydride beside each metal atom, relaxed, undid that and relaxed again, and kept any form that was over 0.04 eV lower with no O–O or metal–metal bond. A wider search can still find lower ones. A sputtered or ALD film isn't made so, and its structure may differ.", "known_errors": "At 30 sites of ten such defects in three compositions, r²SCAN's search was repeated with up to twice the starts and other random shakes. Of their 55 forms, 51 kept their energy within 0.05 eV. The other four differed by 0.3 to 0.5 eV (20 to 35% of r²SCAN's mean gap), two each way, so a search can miss a lower form. In cells four times as large, relaxed again in r²SCAN at the lower cutoff and with no new search, 55 formation energies moved by 0.13 eV, and 39 levels by 0.12 (root mean squares; both about 9% of that gap). Those of charged added O, of two holes and of two trapped electrons moved by up to 0.5. At the same structures, 16 r²SCAN levels differed in VASP by 0.04 eV, and 47 formation energies by 0.08 (root mean squares; 3 and 6% of that gap).", "lab_check": "No energy or level of this defect in an amorphous film was compared with a measurement, so those and their trends with composition are unchecked.", "cell": {"atoms": "In18 Ga36 Zn18 O99", "side_Å": 13.03, "film's_density_g/cm³": 5.66}, "site": "cell 5, site 112, an O that was chosen beside its cell's widest void", "cell's_gap_eV": {"r²SCAN": 1.58, "HSE06": 2.73, "DD-PBE0": 3.8, "HISS": 3.62, "HSE06, relaxed": 2.77}, "charges": [{"charge": "0", "starting_structures": "27", "it_is": "an N₂ molecule", "bonds": ["N–N at 1.092 Å"], "its_anions": [{"atom": "N", "its_metals_(and_how_many_O_each_has)": "In at 2.53 Å (4 O)", "Bader_charge_e": 0.0}, {"atom": "N", "its_metals_(and_how_many_O_each_has)": "In at 2.50 Å (5 O)", "Bader_charge_e": -0.05}], "from_the_chosen_site_Å": 2.41, "film's_change": {"furthest_move": "O by 0.36 Å", "bonds_broken": "1 In–O"}, "atoms_within_3.5_Å_xyz": "N 0.48 -0.26 0.03; N -0.48 0.26 -0.03; O 0.37 1.21 2.32; O -0.06 -0.92 -2.56; In 0.99 -2.27 -1.42; In -1.79 1.33 1.82; O -0.07 2.10 -2.16; O -2.13 -0.70 2.06; Ga -0.96 0.63 -2.87; O -0.18 -3.26 -0.17; O -0.86 3.12 0.78; O 3.38 0.63 -0.58", "its_own_atoms'_wavenumbers_cm⁻¹": [2404, 272, 197, 145, 133, 72], "formation_energy_eV": {"r²SCAN": 0.61, "HSE06": 0.96, "DD-PBE0": 0.92, "HISS": 0.82, "HSE06, relaxed": 0.96}, "to_add_for_a_free_energy_eV": {"against": "1 bar of N₂", "100 °C": 0.57}}], "note_on_the_runs": "A run of rough relaxations has up to four, with the time of all and the steps of the longest.", "run_times": ["rough r²SCAN relaxations of a search, in our DFT code, 8 runs (171 to 173 atoms): 79 to 1,118 s each on 4 vCPUs (AMD EPYC, Intel Xeon).", "relaxations with a learned potential, and not DFT (173 atoms): 5 s on one shared H100.", "r²SCAN relaxation and single point, in our DFT code, 2 runs (171 to 173 atoms): 277 to 326 s each on 8 vCPUs (AMD EPYC, Intel Xeon).", "single points in HSE06, DD-PBE0, HISS, with the search for lower states, in our DFT code (173 atoms): 44 s on one H100.", "HSE06 relaxation and single point, in our DFT code (173 atoms): 44 s on one H100.", "r²SCAN force constants by finite differences, in our DFT code, 2 runs (171 to 173 atoms): 356 to 816 s each on 8 vCPUs (Intel Xeon).", "the molecule N₂ in each method, with its modes, in our DFT code (2 atoms): 206 s on 8 vCPUs (AMD EPYC).", "rough r²SCAN relaxations of a search, in our DFT code (171 atoms): 49 s on 8 vCPUs (AMD EPYC).", "single points in HSE06, DD-PBE0, HISS, with the search for lower states, in our DFT code (171 atoms): 51 s on one H200.", "HSE06 relaxation and single point, in our DFT code (171 atoms): 23 s on one H200.", "single points in r²SCAN, HSE06, DD-PBE0, HISS, with the search for lower states, in our DFT code (171 atoms): 123 s on one H200.", "single points in HSE06, with the search for lower states, in our DFT code (171 atoms): 34 s on one H200."]}